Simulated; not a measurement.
{"formula": "Ge(PO4)F", "space_group": "Pnma", "property": "orbital make-up of the electronic states", "method": {"name": "r²SCAN, with Löwdin's projections of the states", "program": "our DFT code", "known_error": "In our tests on 61 crystals, our DFT code and VASP agreed within 0.05 eV on a centre and 1 point on a share nine times in ten, but another choice of orbitals often changes a share by 10 to 60% of itself, and typically moves a centre by 0.1 eV, or by 0.3 for an early metal's d and 0.7 for a metal's p."}, "notes": ["Our DFT code projects the states on free atoms' orbitals, made orthogonal by Löwdin's method, and our own script averages over energy, so counts and shares are approximate.", "A shell's centre is the mean energy of the middle 80% of its filled states, over all its element's atoms, and its marks are the means around their 10% and 90% points. Its count includes its share of the bonds, so a formally empty shell has one too.", "What a shell has below the lowest energy that is counted, as in the 2s bands of N, O and F, is left out, so its count can be short.", "Energies are from the valence-band top, and states are counted down to −12 eV, or −17 for Ge 4s. A shell may have gaps between its marks, so its centre is a mean and needn't be a level. Weight in a distant band can pull a mark far out, and the centre too.", "The shares of the highest filled and the lowest empty state are means over any states that are degenerate with them. Those within 0.3 eV can differ, since a flatter band nearby can outweigh that state.", "The rest of the states lies in shells that aren't named, such as most elements' outer s, or in no orbital, as between the atoms.", "The remaining notes are on the crystal's structure and ground state.", "The gap in r²SCAN is typically 20 to 30% too narrow, by our tests."], "values": {"filled_shells": {"Ge 4s": {"electrons_per_atom": 0.5, "centre_eV": -9.74, "lower_mark_eV": -10.9, "upper_mark_eV": -6.0}, "Ge 4p": {"electrons_per_atom": 0.9, "centre_eV": -6.53, "lower_mark_eV": -8.8, "upper_mark_eV": -3.3}, "P 3p": {"electrons_per_atom": 1.1, "centre_eV": -5.44, "lower_mark_eV": -8.2, "upper_mark_eV": -2.4}, "O 2p": {"electrons_per_atom": 5.0, "centre_eV": -2.93, "lower_mark_eV": -7.7, "upper_mark_eV": -0.5}, "F 2p": {"electrons_per_atom": 5.6, "centre_eV": -4.26, "lower_mark_eV": -7.1, "upper_mark_eV": -2.4}}, "shares_within_0.3_eV_of_the_valence_band_top_percent": {"O 2p": 97, "F 2p": 1, "the rest": 2}, "shares_within_0.3_eV_of_the_conduction_band_bottom_percent": {"Ge 4s": 50, "O 2p": 10, "P 3p": 4, "F 2p": 2, "Ge 4p": 1, "the rest": 34}, "shares_of_the_highest_filled_state_percent": {"O 2p": 98, "the rest": 2}, "shares_of_the_lowest_empty_state_percent": {"Ge 4s": 50, "O 2p": 9, "P 3p": 4, "F 2p": 2, "the rest": 35}}, "structure": {"cell": {"a": 7.194, "b": 6.029, "c": 7.07}, "sites": [["Ge", "4c", 0.127, 0.25, 0.2471], ["P", "4c", 0.3718, 0.25, 0.6191], ["O", "4c", 0.0514, 0.25, 0.9986], ["O", "4c", 0.1985, 0.25, 0.4945], ["O", "8d", 0.13, 0.5514, 0.2538], ["F", "4c", 0.3785, 0.25, 0.1622]], "relaxed_in": "r²SCAN", "starting_structure": "a guess, made by putting other elements into another crystal's structure, and relaxing or resizing it with learned potentials"}, "ground_state": {"method": "r²SCAN", "program": "our DFT code", "energy_above_hull_meV_per_atom": 0, "magnetic_order": "none"}, "run_times": {"this_property": ["Our DFT code, r²SCAN single point with density of states (28 atoms, 4×4×4 k-mesh, 576-point k-mesh for the density of states): 39 s on 16 vCPUs (AMD EPYC)."]}}